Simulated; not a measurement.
{"material": "SrNi2Ge", "structure_type": "space group P6_3/mmc", "space_group": "P6_3/mmc (194)", "method": "Plane-wave PAW DFT, on a perfect, fully ordered crystal. r²SCAN, PBEsol and RPBE each relaxed it at 0 K within its space group, and searched its primitive cell for a lower electronic or magnetic state. Each keeps its own lattice. The main method is r²SCAN, whose lattice and moments any further method takes, with no such search. Spin–orbit coupling is left out unless it's named. The values are thermal means at 295 K over the interpolated bands' Fermi surface, of both spins. ρλ is the resistivity times the mean free path if every state has the same path, and at equal specularity and reflection a lower one usually means that walls and grain boundaries cost less. Its mean is that of the mean conductivity. The ballistic conductance is per area of the named plane. Sheets are counted in the double-zone scheme where the space group sticks bands together. A separate HSE06 run did search for a lower state, and the doubts give its result. These values have no lab check of their own.", "conventional_cell_by_method": {"r²SCAN": {"a_A": 4.0962, "c_A": 10.4714}, "PBEsol": {"a_A": 4.0782, "c_A": 10.355}, "RPBE": {"a_A": 4.1803, "c_A": 10.6895}}, "primitive_cell_in_r²SCAN": {"vectors_A": [[4.0962, 0.0, 0.0], [-2.0481, 3.5474, 0.0], [0.0, 0.0, 10.4714]], "fractional_sites": [["Sr", 0.3333, 0.6667, 0.25], ["Sr", 0.6667, 0.3333, 0.75], ["Ni", 0.3333, 0.6667, 0.5324], ["Ni", 0.6667, 0.3333, 0.0324], ["Ni", 0.6667, 0.3333, 0.4676], ["Ni", 0.3333, 0.6667, 0.9676], ["Ge", 0.0, 0.0, 0.0], ["Ge", 0.0, 0.0, 0.5]]}, "by_method": {"r²SCAN": {"rho_lambda_1e-16_ohm_m2": {"along a": 7.45, "along c": 94.0, "mean": 10.8}, "ballistic_conductance_1e15_S_m2": {"(0001)": 0.195, "(10-10)": 0.877, "(11-20)": 0.863, "(10-11)": 0.833, "mean over all planes": 0.697}, "area_of_both_spins_per_A2": 28.4, "mean_speed_1e5_m_s": 6.32, "states_per_eV_and_atom": 0.549}, "PBEsol": {"rho_lambda_1e-16_ohm_m2": {"along a": 7.32, "along c": 76.3, "mean": 10.5}, "ballistic_conductance_1e15_S_m2": {"(0001)": 0.221, "(10-10)": 0.897, "(11-20)": 0.88, "(10-11)": 0.852, "mean over all planes": 0.716}, "area_of_both_spins_per_A2": 29.2, "mean_speed_1e5_m_s": 6.13, "states_per_eV_and_atom": 0.574}, "RPBE": {"rho_lambda_1e-16_ohm_m2": {"along a": 7.72, "along c": 79.2, "mean": 11.0}, "ballistic_conductance_1e15_S_m2": {"(0001)": 0.208, "(10-10)": 0.853, "(11-20)": 0.832, "(10-11)": 0.811, "mean over all planes": 0.679}, "area_of_both_spins_per_A2": 27.7, "mean_speed_1e5_m_s": 5.85, "states_per_eV_and_atom": 0.617}, "r²SCAN with spin–orbit coupling": {"rho_lambda_1e-16_ohm_m2": {"along a": 7.59, "along c": 93.4, "mean": 10.9}, "ballistic_conductance_1e15_S_m2": {"(0001)": 0.191, "(10-10)": 0.862, "(11-20)": 0.849, "(10-11)": 0.819, "mean over all planes": 0.686}, "area_of_both_spins_per_A2": 28.0, "mean_speed_1e5_m_s": 6.23, "states_per_eV_and_atom": 0.554}, "LAK": {"rho_lambda_1e-16_ohm_m2": {"along a": 7.54, "along c": 97.0, "mean": 10.9}, "ballistic_conductance_1e15_S_m2": {"(0001)": 0.192, "(10-10)": 0.864, "(11-20)": 0.856, "(10-11)": 0.821, "mean over all planes": 0.689}, "area_of_both_spins_per_A2": 28.1, "mean_speed_1e5_m_s": 6.24, "states_per_eV_and_atom": 0.548}, "TASK": {"rho_lambda_1e-16_ohm_m2": {"along a": 7.4, "along c": 129.0, "mean": 10.8}, "ballistic_conductance_1e15_S_m2": {"(0001)": 0.166, "(10-10)": 0.878, "(11-20)": 0.865, "(10-11)": 0.834, "mean over all planes": 0.695}, "area_of_both_spins_per_A2": 28.3, "mean_speed_1e5_m_s": 6.73, "states_per_eV_and_atom": 0.511}, "HSE06": {"rho_lambda_1e-16_ohm_m2": {"along a": 7.51, "along c": 76.9, "mean": 10.7}, "ballistic_conductance_1e15_S_m2": {"(0001)": 0.211, "(10-10)": 0.873, "(11-20)": 0.861, "(10-11)": 0.83, "mean over all planes": 0.698}, "area_of_both_spins_per_A2": 28.5, "mean_speed_1e5_m_s": 8.04, "states_per_eV_and_atom": 0.43}}, "mean_rho_lambda": {"range_across_methods_as_percent_of_their_mean": 5.2, "over_copper's_in_the_same_functional": {"r²SCAN": 1.64, "PBEsol": 1.61, "RPBE": 1.59, "r²SCAN with spin–orbit coupling": 1.66, "LAK": 1.65, "TASK": 1.64, "HSE06": 1.63}}, "sheets_in_r²SCAN_at_0_K_with_at_least_1_percent_of_the_area": [{"copies": 1, "form": "open", "percent_of_the_area": 72.0, "mean_speed_1e5_m_s": 5.9}, {"copies": 1, "form": "open", "percent_of_the_area": 25.0, "mean_speed_1e5_m_s": 7.76}, {"copies": 6, "form": "closed, around holes", "percent_of_the_area": 3.2, "mean_speed_1e5_m_s": 4.77}], "percent_of_the_projected_states_within_0.1_eV_of_the_Fermi_level_in_r²SCAN": {"Sr s": 6, "Sr p": 1, "Sr d": 4, "Ni s": 8, "Ni p": 4, "Ni d": 54, "Ge s": 1, "Ge p": 22}, "notes_on_the_results": {"doubts": ["In HSE06 the program warned of a possible lower state, with a gap or unpaired spins, though true metals can get that warning too. A search of the primitive cell found none."]}, "run_times": ["r²SCAN relaxation of the crystal, with a search for lower electronic states, in the DFT code (8 atoms): 91 s on 32 vCPUs (AMD EPYC).", "PBEsol relaxation of the crystal, with a search for lower electronic states, in the DFT code (8 atoms): 40 s on 32 vCPUs (AMD EPYC).", "RPBE relaxation of the crystal, with a search for lower electronic states, in the DFT code (8 atoms): 80 s on 32 vCPUs (Intel Xeon).", "r²SCAN Fermi surface, in the DFT code (8 atoms): 34 s on 16 vCPUs (Intel Xeon 6975P-C).", "PBEsol Fermi surface, in the DFT code (8 atoms): 22 s on 16 vCPUs (Intel Xeon).", "RPBE Fermi surface, in the DFT code (8 atoms): 13 s on 16 vCPUs (Intel Xeon 6975P-C).", "r²SCAN with spin–orbit coupling Fermi surface, in the DFT code (8 atoms): 72 s on 16 vCPUs (Intel Xeon).", "LAK Fermi surface, in the DFT code (8 atoms): 33 s on 16 vCPUs (Intel Xeon Platinum 8488C).", "TASK Fermi surface, in the DFT code (8 atoms): 24 s on 16 vCPUs (Intel Xeon 6975P-C).", "HSE06 Fermi surface, in the DFT code (8 atoms): 79 s on 16 vCPUs (AMD EPYC 9755).", "HSE06 Fermi surface after a search for lower electronic states, in the DFT code (8 atoms): 1,498 s on 16 vCPUs (Intel Xeon)."]}